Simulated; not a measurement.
{"formula": "Ta4Nb3Ni6", "space_group": "R-3m", "property": "plasma frequency and Fermi velocity", "method": {"name": "r²SCAN", "program": "The DFT code and BoltzTraP2 26.3.1", "known_error": "In our tests on 28 metals, its plasma frequencies missed the measured ones by 13% in the median and were mostly too high, most of all in the magnets Fe and FeSn, at 1.7 and 2.6 times the measured."}, "notes": ["BoltzTraP2 interpolated the bands from 968 irreducible k-points. The sums over the Fermi surface are at 300 K, without spin–orbit coupling. The plasma frequency is Drude's, unscreened. All electrons are taken to have one mean free path λ, which isn't calculated. Correlations that make electrons heavier are left out."], "structure": {"cell": {"a": 4.886, "c": 26.904}, "sites": [["Ta", "6c", 0, 0, 0.1642], ["Ta", "6c", 0, 0, 0.4506], ["Nb", "3a", 0, 0, 0], ["Nb", "6c", 0, 0, 0.3452], ["Ni", "18h", 0.164, 0.836, 0.7458]], "relaxed_in": "r²SCAN", "starting_structure": "a guess, made by putting other elements into another crystal's structure, and relaxing or resizing it with learned potentials"}, "values": {"plasma_frequency_eV": 2.56, "rms_fermi_velocity_1e5_m_per_s": 1.77, "resistivity_times_mean_free_path_1e-16_ohm_m2": 14.6, "lowest_plasma_frequency_eV": 2.53, "highest_plasma_frequency_eV": 2.63, "resistivity_times_mean_free_path_along_best_axis_1e-16_ohm_m2": 14.0, "resistivity_times_mean_free_path_along_worst_axis_1e-16_ohm_m2": 15.0}, "ground_state": {"method": "r²SCAN", "program": "dft", "energy_above_hull_meV_per_atom": 4, "magnetic_order": "none"}, "notes_on_the_results": {"notes": ["The plasma frequency is 2.53 eV in the ab plane and 2.63 along c, with a root mean square of 2.56. On their own k-mesh, these sums have 1.14 states per eV and atom at the Fermi level.", "The resistivity times λ is 15.0 × 10⁻¹⁶ Ω m² in the ab plane and 14.0 along c, with a harmonic mean of 14.6."]}, "run_times": {"this_property": ["r²SCAN single point with band energies (13 atoms, 256 k-points, bands at 50 k-points): 22 s on 4 vCPUs (AMD EPYC).", "r²SCAN single point with band energies, 7 runs (13 atoms, 256 k-points): from 12 s (bands at 132 k-points) to 25 s (bands at 320 k-points) on 16 vCPUs (AMD EPYC), summing to 2.5 min.", "BoltzTraP2, band interpolation and Boltzmann transport, 4 runs (13 atoms, 9 bands): from 5 s (50 irreducible k-points) to 14 s (968 irreducible k-points) on 4 vCPUs (Intel Xeon), summing to 30 s.", "Together these used 43 vCPU-minutes."]}}